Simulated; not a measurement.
{"formula": "Sc7Zr", "space_group": "Pmm2", "property": "a calculation that gave no result", "of": {"calculation": "magnetocrystalline anisotropy", "settings": {"functional": "r2SCAN", "self-consistent": false}}, "method": {"name": "magnetocrystalline anisotropy, for the crystal as relaxed in r²SCAN", "program": "dft"}, "notes": ["The remaining notes are on the crystal's structure and ground state.", "r²SCAN can give a metal moments that are too large, or that the real one lacks, and can choose the wrong order."], "caution": "The crystal's structure or ground state is in some doubt; see the notes after the results.", "structure": {"cell": {"a": 3.284, "b": 10.538, "c": 5.709}, "sites": [["Sc", "1a", 0, 0, 0], ["Sc", "1b", 0, 0.5, 0.0045], ["Sc", "1c", 0.5, 0, 0.5015], ["Sc", "2g", 0, 0.2554, 0.3362], ["Sc", "2h", 0.5, 0.2551, 0.8311], ["Zr", "1d", 0.5, 0.5, 0.4985]], "relaxed_in": "r²SCAN", "starting_structure": "a guess, made by putting other elements into another crystal's structure, and relaxing or resizing it with learned potentials"}, "ground_state": {"method": "r²SCAN", "program": "dft", "energy_above_hull_meV_per_atom": 7, "magnetic_order": "ferromagnetic", "kind_of_order_is_decided_in_this_method": false}, "notes_on_the_results": {"notes": ["The anisotropy is not settled, since the spins' response to spin–orbit coupling could not be solved.", "The remaining notes are on the crystal's structure and ground state.", "The magnetic order is undecided, since the lowest states are too close to rank with confidence."]}, "run_times": {"this_calculation": ["r²SCAN single point with force-theorem magnetic anisotropy, stopped by an error (8 atoms, 216 k-points, spin-polarised): 54 s on 16 vCPUs (AMD EPYC)."]}}